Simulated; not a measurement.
{"film": "amorphous In–Ga–Zn oxide (In:Ga:Zn = 3:2:1)", "defect": "one added F", "series": "Added F atoms in amorphous In–Ga–Zn oxide (In:Ga:Zn = 3:2:1), from site to site", "method": "Plane-wave PAW DFT in our DFT code, at the one k-point (¼, ¼, ¼) and at the film's own fixed lattice. r²SCAN found the structures, with the middle of a smooth cutoff at 330 eV in the searches and then at 540 eV. HSE06, DD-PBE0 and HISS are single points at those structures, at 510 eV. DD-PBE0 has 1/ε∞ = 0.267 of exact exchange, by the film's calculated ε∞, and HISS is a double range-separated hybrid. An even number of electrons was relaxed without spin, and then tested for a lower magnetic state in r²SCAN, but not in the hybrids. \"HSE06, relaxed\" is no single point, but has each structure converged again in HSE06. At each charge DFT relaxed starting structures about the site. Where a first round of those gave a form of the wanted sort, with an even number of electrons, a learned potential proposed more. The lowest form of that sort was taken, which needn't be the lowest in the cell. Where hops were searched, it then settled, step by step, into any lower minimum that it reaches with its charge kept, either over less than 0.2 eV or, if that minimum is no hop away, by a way no higher than its lowest hop. The film wasn't annealed about it. Only the ion F⁻ was searched, between the film's atoms or in the place of an O that it pushes out. The first starts lay within about 3.5 Å of the chosen O, and were followed wherever they relaxed to. A hop moves the defect by over 1.5 Å, or changes which anions are bonded to each other. It keeps its charge all the way, and in r²SCAN has a barrier back of at least 0.15 eV. Ways on which the charge leaves for a band weren't aimed at, and don't count. A move of under 2.5 Å counts only if the ion both loses a metal and gains one. Changing places with an O was hardly searched. A hop may only cross the void that it's in, and leaving that can take several times as much, so the lowest doesn't show how mobile it is. A hop's barrier is r²SCAN's highest saddle over the start, with no zero-point energy or correction for images. Where it has several, those within 0.1 eV of that one were tested too, and some lower ones, as where its prefactor is large. Its rate adds the waiting time over any of them that lengthens the wait by a quarter or more in some method. An untested one may still be the slowest. A rate is along that one way, and counts no time in any minimum but the start. A hop's end may fall further. A single hop may be undone, so these aren't the activation energies of diffusion. Climbing-image nudged elastic bands (NEBs) ran towards the likeliest neighbouring minima. A saddle was sought at each hump, and any that converged was relaxed down both sides, until saddles, or NEBs with no hump, joined the two ends, or a few rounds had run. The lowest hops found are given, with each sort of end in turn. Rates are from harmonic transition-state theory with quantum modes and no thermal expansion, times Skodje and Truhlar's tunnelling factor for a parabolic barrier. A prefactor is one saddle's rate divided by exp(−barrier/kT), so it includes the zero-point energy, which the barrier leaves out. Every method's rate has r²SCAN's prefactor, in which any other mode within 15 cm⁻¹ of zero counts as 15. The modes are the whole cell's, at the lower cutoff. Structures and charges are r²SCAN's. A way that was still unjoined after a few rounds of NEBs was dropped, unless those put it under every joined hop, in which case more were run. In, Ga and Zn count as bonded to O, F or N within 2.65, 2.35 and 2.5 Å, and to Cl within 0.35 more. Two anions are bonded within 2.1 Å, or 2.3 with Cl. A metal's count of O leaves out an added O₂. Its bond to O is broken or made if it passes that length by 0.15 Å on both sides.", "film's_making": "The film is modelled by 8 cubic, periodic and stoichiometric cells of 174 atoms, with no surface and no hydrogen of their own. A learned potential cooled each from a melt, at 10 K/ps from 1,900 to 700 K, at no pressure. r²SCAN relaxed the cells to zero pressure, though a cube keeps a shear stress of about 1 GPa, and aged them: it put a vacancy (neutral, and +2) or a proton at each O, or a hydride beside each metal atom, relaxed, undid that and relaxed again, and kept any form that was over 0.04 eV lower with no O–O or metal–metal bond. A wider search can still find lower ones. A sputtered or ALD film isn't made so, and its structure may differ.", "known_errors": "At 14 sites of seven such defects in two compositions, r²SCAN's search was repeated with about twice the starts and paths. Two, of F and Cl in an O's place, found lower starts and hadn't ended. Of the others' 14 lowest barriers, eight stayed within 0.05 eV, and six fell, by 3 to 23%, so a lower hop is often missed. Converged again in cells four times as large, in r²SCAN at the lower cutoff, 13 barriers moved by 0.06 eV (root mean square; 4% of their mean), and one of them by about 20%. Another, which moves 26 atoms, didn't converge there. At the same structures, 94 r²SCAN barriers, none of them O₂'s, differed in VASP by 0.05 eV (root mean square; 4% of their mean), and the oxide ion's by 9%. Against the RPA at the same structures, 131 barriers of F, Cl, N₂ and the oxide ion differed by 8% in r²SCAN, 4% in HSE06, 5% in DD-PBE0 and 14% in HISS (root mean squares, over their mean of 1.3 eV). These defects' prefactors weren't tested, and nor was the harmonic approximation.", "lab_check": "We know of no measured barrier or rate that is surely this defect's, so these values are unchecked.", "cell": {"atoms": "In36 Ga24 Zn12 O102", "side_Å": 12.99, "film's_density_g/cm³": 6.15}, "site": "cell 3, site 141, an O that was chosen at random, apart from its cell's others", "charges": [{"charge": "−1", "start": {"it_is": "a fluoride ion", "its_anions": [{"atom": "F", "its_metals_(and_how_many_O_each_has)": "In at 2.11 Å (5 O), Zn at 2.23 Å (4 O), In at 2.28 Å (6 O), Zn at 2.37 Å (5 O)", "Bader_charge_e": -0.79}]}, "search": "21 relaxations at neighbouring places, 15 NEBs and 20 saddles, some of which may be the same", "hops": [{"hop": "F moves to another place", "its_move_Å": 2.74, "its_metals": {"kept": "Zn", "lost": "In2Zn", "gained": "InZn"}, "saddles_on_the_way": 1, "film's_change": {"furthest_move": "F by 2.74 Å", "move_over_0.5_Å": "1 F, 3 O and 1 Zn", "bonds_broken": "2 Zn–O", "bonds_made": "1 In–O and 1 Zn–O"}, "saddle": {"its_unstable_mode_moves_most": "F", "its_anions": [{"atom": "F", "its_metals_(and_how_many_O_each_has)": "Zn at 1.96 Å (4 O), In at 2.30 Å (5 O)", "Bader_charge_e": -0.81}], "atoms_within_3.5_Å_of_the_moving_F_xyz": "F 0.00 0.00 0.00; Zn -1.65 0.98 0.36; In 1.24 0.31 -1.91; O 1.62 -1.56 -0.88; Ga -0.04 -2.32 -0.69; O -0.36 1.76 1.65; O -0.73 0.15 -2.59; In 0.67 0.27 2.61; O -1.50 -2.26 0.42; O -2.94 0.12 -1.04; O 2.62 0.28 1.71; O 1.08 -1.97 2.29; Zn -1.09 -2.03 2.24; O -1.55 2.71 -0.86; Ga -2.25 -1.12 -2.33; In 2.86 -1.72 0.87", "imaginary_wavenumber_cm⁻¹": 55}, "end": {"it_is": "a fluoride ion", "its_anions": [{"atom": "F", "its_metals_(and_how_many_O_each_has)": "Zn at 2.01 Å (5 O), Zn at 2.12 Å (4 O), In at 2.19 Å (5 O)", "Bader_charge_e": -0.8}]}, "end_over_the_start_eV": {"r²SCAN": 0.43, "HSE06": 0.54, "DD-PBE0": 0.56, "HISS": 0.67, "HSE06, relaxed": 0.53}, "barrier_eV": {"r²SCAN": 0.76, "HSE06": 0.84, "DD-PBE0": 0.86, "HISS": 0.94, "HSE06, relaxed": 0.83}, "barrier's_range_across_methods": {"eV": 0.18, "percent_of_their_mean": 22}, "zero-point_change_eV": -0.02, "rates": {"100 °C": {"prefactor_THz": 12.0, "log10_of_the_rate_per_second": {"r²SCAN": 2.8, "HSE06": 1.8, "DD-PBE0": 1.5, "HISS": 0.3, "HSE06, relaxed": 1.9}, "range_in_decades": 2.5}, "250 °C": {"prefactor_THz": 12.0, "log10_of_the_rate_per_second": {"r²SCAN": 5.8, "HSE06": 5.0, "DD-PBE0": 4.8, "HISS": 4.0, "HSE06, relaxed": 5.1}, "range_in_decades": 1.8}, "400 °C": {"prefactor_THz": 12.0, "log10_of_the_rate_per_second": {"r²SCAN": 7.4, "HSE06": 6.8, "DD-PBE0": 6.7, "HISS": 6.0, "HSE06, relaxed": 6.9}, "range_in_decades": 1.4}}}, {"hop": "F moves to another place", "its_move_Å": 2.35, "its_metals": {"kept": "In", "lost": "InZn2", "gained": "Ga"}, "saddles_on_the_way": 1, "film's_change": {"furthest_move": "F by 2.35 Å", "move_over_0.5_Å": "1 F and 2 O", "bonds_broken": "1 In–O and 1 Zn–O", "bonds_made": "2 In–O and 2 Zn–O"}, "saddle": {"its_unstable_mode_moves_most": "F", "its_anions": [{"atom": "F", "its_metals_(and_how_many_O_each_has)": "In at 2.05 Å (4 O), In at 2.52 Å (5 O)", "Bader_charge_e": -0.79}], "atoms_within_3.5_Å_of_the_moving_F_xyz": "F 0.00 0.00 0.00; In 0.73 1.91 0.16; O 0.81 0.11 -2.35; O -0.43 -1.10 2.23; In 1.13 -1.84 -1.31; O -0.97 -2.08 -1.20; Zn -1.58 -1.88 0.86; In -1.39 -0.31 -2.39; O 2.25 1.02 1.28; O -2.43 0.87 -1.07; O 2.98 -0.96 -0.90; Zn 3.00 -0.75 1.06; O -0.38 2.81 1.68; O -0.28 3.22 -1.18; Ga -3.29 0.97 0.48; In -0.94 0.60 3.30; Zn 2.81 0.72 -1.93", "imaginary_wavenumber_cm⁻¹": 78}, "end": {"it_is": "a fluoride ion", "its_anions": [{"atom": "F", "its_metals_(and_how_many_O_each_has)": "Ga at 2.08 Å (4 O), In at 2.12 Å (5 O)", "Bader_charge_e": -0.81}]}, "end_over_the_start_eV": {"r²SCAN": 0.47, "HSE06": 0.51, "DD-PBE0": 0.53, "HISS": 0.67, "HSE06, relaxed": 0.47}, "barrier_eV": {"r²SCAN": 0.77, "HSE06": 0.64, "DD-PBE0": 0.65, "HISS": 0.65, "HSE06, relaxed": 0.65}, "barrier's_range_across_methods": {"eV": 0.12, "percent_of_their_mean": 18}, "zero-point_change_eV": 0.02, "rates": {"100 °C": {"prefactor_THz": 2.3, "log10_of_the_rate_per_second": {"r²SCAN": 2.0, "HSE06": 3.7, "DD-PBE0": 3.6, "HISS": 3.6, "HSE06, relaxed": 3.6}, "range_in_decades": 1.6}, "250 °C": {"prefactor_THz": 2.8, "log10_of_the_rate_per_second": {"r²SCAN": 5.1, "HSE06": 6.2, "DD-PBE0": 6.2, "HISS": 6.2, "HSE06, relaxed": 6.2}, "range_in_decades": 1.2}, "400 °C": {"prefactor_THz": 3.0, "log10_of_the_rate_per_second": {"r²SCAN": 6.7, "HSE06": 7.7, "DD-PBE0": 7.6, "HISS": 7.6, "HSE06, relaxed": 7.6}, "range_in_decades": 0.9}}, "notes": ["In HISS there is little or no barrier back, so the end wouldn't last."]}], "barriers_of_the_other_hops_that_were_found,_in_r²SCAN_at_the_lower_cutoff_eV": [1.53, 1.86, 2.07, 2.11, 2.37]}], "note_on_the_runs": "A run of rough relaxations has up to four, with the time of all and the steps of the longest.", "run_times": ["rough r²SCAN relaxations of a search, in our DFT code, 6 runs (175 atoms): 315 to 1,196 s each on 4 vCPUs (AMD EPYC, Intel Xeon).", "rough r²SCAN bands, with their saddles and descents, in our DFT code, 15 runs (175 atoms): 692 to 7,857 s each on 4 vCPUs (AMD EPYC, AMD EPYC 9755, Intel Xeon).", "r²SCAN saddle search and single point, in our DFT code, 2 runs (175 atoms): 319 to 655 s each on 8 vCPUs (Intel Xeon).", "single points in HSE06, DD-PBE0, HISS, with the search for lower states, in our DFT code, 4 runs (175 atoms): 723 to 1,462 s each on 16 vCPUs (AMD EPYC, Intel Xeon 6975P-C).", "HSE06 saddle search and single point, in our DFT code, 2 runs (175 atoms): 1,198 to 1,274 s each on 16 vCPUs (AMD EPYC, AMD EPYC 9755).", "r²SCAN relaxation and single point, in our DFT code, 2 runs (175 atoms): 307 to 511 s each on 8 vCPUs (Intel Xeon).", "HSE06 relaxation and single point, in our DFT code, 2 runs (175 atoms): 732 to 835 s each on 16 vCPUs (AMD EPYC 9755).", "the whole cell's rough r²SCAN force constants, by finite differences, in our DFT code (175 atoms): 16,735 s on 4 vCPUs (AMD EPYC).", "the whole cell's rough r²SCAN force constants, by finite differences, in our DFT code, 2 runs (175 atoms): 212 to 216 s each on one H100."]}